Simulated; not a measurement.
{"series": "Ordered monolayers: R = dodecyl; bare β-Mo₂N(001), with an N-rich top layer; 5.54 molecules per nm²", "what_changes": "the head", "about": "These values are gathered from the members' own records, and the series may have further members that aren't given here. A pair of members is compared in the methods that have both. The methods disagree on it if two put it in opposite orders, each by more than any stated margin, and it's otherwise too close to tell if one is within that margin. Signs are counted likewise. A percentage is null where the mean size is within the margin. Agreement between methods doesn't show that they're right.", "quantities": [{"quantity": "the energy of the equation, per molecule, in eV", "methods_and_checks": ["Plane-wave PAW DFT in VASP 6.6.1, at 0 K with no vibrations. rev-vdW-DF2 relaxed the structures, and r²SCAN+rVV10, optB88-vdW and BEEF-vdW are single points on those. These calculations missed our marks against measured monolayers, as their changes of work function are off by 69 to 87%, mostly too negative, and their energies are unchecked. A second, harder search of 55 random layers found a packing over 0.1 eV lower for 3 of them, by up to 0.3 eV (16%). It moved their changes of work function, which depend strongly on the packing, by about 0.14 eV (12%) on average, and by up to 1.6 eV."], "members": [{"member": "R–COOH → RCOO* + ½ H₂", "rev-vdW-DF2": -3.02, "r²SCAN+rVV10": -3.27, "optB88-vdW": -3.55, "BEEF-vdW": -2.35}, {"member": "R–SH → RS* + ½ H₂", "rev-vdW-DF2": -2.48, "r²SCAN+rVV10": -2.61, "optB88-vdW": -2.91, "BEEF-vdW": -1.79}], "agreement": {"margin": 0.1, "all methods": {"on_each_member's_sign": {"agree": 2, "disagree": 0}, "on_each_pair's_order": {"agree": 1, "disagree": 0}}, "r²SCAN+rVV10 against rev-vdW-DF2": {"on_each_member's_sign": {"agree": 2, "disagree": 0}, "on_each_pair's_order": {"agree": 1, "disagree": 0}, "mean_difference": -0.19, "mean_absolute_difference_as_percent_of_the_mean_size": 6.9, "mean_absolute_difference_in_changes_between_members_as_percent_of_their_mean_size": 22.2}, "optB88-vdW against rev-vdW-DF2": {"on_each_member's_sign": {"agree": 2, "disagree": 0}, "on_each_pair's_order": {"agree": 1, "disagree": 0}, "mean_difference": -0.48, "mean_absolute_difference_as_percent_of_the_mean_size": 17.5, "mean_absolute_difference_in_changes_between_members_as_percent_of_their_mean_size": 18.5}, "BEEF-vdW against rev-vdW-DF2": {"on_each_member's_sign": {"agree": 2, "disagree": 0}, "on_each_pair's_order": {"agree": 1, "disagree": 0}, "mean_difference": 0.68, "mean_absolute_difference_as_percent_of_the_mean_size": 24.7, "mean_absolute_difference_in_changes_between_members_as_percent_of_their_mean_size": 3.7}}}, {"quantity": "the change of work function, in eV", "methods_and_checks": ["Plane-wave PAW DFT in VASP 6.6.1, at 0 K with no vibrations. rev-vdW-DF2 relaxed the structures, and r²SCAN+rVV10, optB88-vdW and BEEF-vdW are single points on those. These calculations missed our marks against measured monolayers, as their changes of work function are off by 69 to 87%, mostly too negative, and their energies are unchecked. A second, harder search of 55 random layers found a packing over 0.1 eV lower for 3 of them, by up to 0.3 eV (16%). It moved their changes of work function, which depend strongly on the packing, by about 0.14 eV (12%) on average, and by up to 1.6 eV."], "members": [{"member": "R–COOH → RCOO* + ½ H₂", "rev-vdW-DF2": -0.41, "r²SCAN+rVV10": -0.17, "optB88-vdW": -0.35, "BEEF-vdW": -0.2}, {"member": "R–SH → RS* + ½ H₂", "rev-vdW-DF2": -0.04, "optB88-vdW": 0.03}]}]}